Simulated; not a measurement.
{"property": "nucleation of a metal on a surface: a small cluster, flat against heaped", "metal": "Mo", "atoms": 3, "substrate": "Cu(100)", "series": ["Mo clusters on Cu(100), by the number of atoms", "Clusters of 3 atoms on Cu(100), by the metal", "Clusters of 3 Mo atoms, by the substrate"], "slab": "The slab was cut from the bulk crystal, and its lowest 32 atoms are held. Its cell has 80 atoms.", "method": "Plane-wave PAW DFT, with a dipole correction, a 3×3 k-mesh and 0.15 eV of Gaussian smearing, from which the energies are extrapolated to none. r²SCAN+rVV10 (cutoff 450 eV) chose the structures. RPBE (420 eV) and PBEsol (420 eV) relaxed those again wherever they give a value, with no wider search. Each of these has its own lattice constant. In the DFT code each final energy had a search for lower electronic states with collinear spins, which doesn't try every magnetic order. There is no spin–orbit, zero-point or thermal term, and no vibrations were calculated. The free atom is in each method's lowest state, which needn't be the real atom's.", "search": "The learned potentials PET-MAD-S v1.6.0 and PET-OMat-S v1.0.0 (with D3) relaxed 200 random, grown and altered starts, and any that split or came within 4.3 Å of its periodic image was dropped. r²SCAN+rVV10 at 450 eV on a 2×2 k-mesh shifted off Γ began to relax 4 of their low structures, and went on with 3, of which 3 had the full settings. A potential also chose some of the relaxations' steps, but every structure here ends on DFT's own forces (at most 0.06 eV/Å, or 0.08 in the other relaxed methods).", "definitions": "A cluster is heaped if an atom sits on top of others, or stands over 1.2 Å above one and clearly further from the slab, so an upright one counts. Any other is called flat, and can be tilted, puckered or even three-dimensional. Either may be a saddle. One under which a bond of the slab has parted counts apart, as reacted. Reactions, alloying and defects weren't searched for. But for their difference, the energies are of the lower of flat and heaped, and a positive binding is a gain.", "known_errors": "This method missed our own marks against measurements. In r²SCAN+rVV10, dimers' binding on metals had a median error of 47% (0.09 eV; always guessing the measured median gives 34%), too strong in 6 of 14, with the right sign in 10 of 11 changes over 0.1 eV. Lone atoms' binding, nearly all on metals, had a median error of 26% (0.53 eV; always guessing the measured median gives 15%), too strong in 21 of 26, with the right sign in 48 of 62 changes over 0.1 eV. Whether the flat cluster of six is the lower gave the observed wetting in 50 of 59 pairs, and wrongly said 'wets' in 9 and 'does not wet' in 0, while guessing that metals alone are wetted gets 50. No nitride, silica or passivated face was among these. A search of twice the effort from another seed, on 25 random pairs of this sort, ended over 0.1 eV lower for 8 of 129 structures and as much higher for 1 (by at most 1.2 eV, or 11% of that one's binding against free atoms). It found 6 forms that the first hadn't, and missed 3. With a denser mesh (and a metal one layer thicker) or a wider sheet, the binding per atom of 12 clusters of four against free atoms moved by at most 0.09 eV (2%). Heaped less flat moved by at most 0.11 eV (10% of its mean size), but for one case whose new search missed the lowest heap, by 2.0 eV.", "energies_eV": {"heaped less flat, for the whole cluster (positive if flat is lower)": {"r²SCAN+rVV10": 1.71, "RPBE": 1.21, "PBEsol": 1.64}, "binding per atom, against lone adatoms": {"r²SCAN+rVV10": 1.24, "RPBE": 1.52, "PBEsol": 1.88}, "binding of the last atom, against a lone adatom": {"r²SCAN+rVV10": 1.56, "RPBE": 1.84, "PBEsol": 2.28}, "energy per atom over the bulk metal": {"r²SCAN+rVV10": 2.08, "RPBE": 1.95, "PBEsol": 2.08}, "binding per atom, against free atoms": {"r²SCAN+rVV10": 3.91, "RPBE": 3.7, "PBEsol": 5.04}}, "agreement_on_the_sign": {"heaped less flat, for the whole cluster (positive if flat is lower)": "all 3 methods agree", "binding per atom, against lone adatoms": "all 3 methods agree"}, "structures_in_r²SCAN+rVV10": {"surface_cell_ang": [[10.07, 0.0], [0.0, 10.07]], "flat": {"shape": "planar", "raised_atoms": 0, "distances_between_neighbours_ang": [2.26, 2.26, 2.37], "each_atom's_nearest_in_the_slab_ang": ["Cu 2.49, Cu 2.63, Cu 2.77", "Cu 2.61, Cu 2.61, Cu 2.62, Cu 2.80", "Cu 2.50, Cu 2.63, Cu 2.77"], "heights_over_the_clean_slab's_highest_atom_but_H_ang": [1.96, 1.93, 1.96], "largest_move_of_a_slab_atom_but_H_ang": 0.23, "bader_charge_e": 0.76, "atoms'_Hirshfeld_moments_muB": [0.0, 0.0, 0.0], "moment_of_the_cell_muB": 0.0, "work_function_eV": 3.88, "binding_within_the_cluster_lifted_off_and_frozen_eV": 3.92, "binding_of_that_frozen_cluster_to_the_slab_eV": 7.8, "distance_to_its_periodic_image_ang": 7.9, "atoms_from_its_middle_ang": ["Mo 1.29 -0.38 0.01", "Mo -0.90 -0.91 -0.02", "Mo -0.39 1.29 0.01"], "nearest_slab_atoms_ang": ["Cu 0.36 0.35 -2.18", "Cu 0.40 -2.21 -1.88", "Cu -2.21 0.39 -1.88", "Cu -2.16 -2.16 -1.95", "Cu 0.39 2.88 -1.94", "Cu 2.88 0.38 -1.94", "Cu -2.09 2.86 -1.87", "Cu 2.87 -2.09 -1.87"]}, "heaped": {"shape": "planar", "raised_atoms": 1, "distances_between_neighbours_ang": [2.24, 2.24, 2.33], "each_atom's_nearest_in_the_slab_ang": ["Cu 2.57, Cu 2.58, Cu 2.62, Cu 2.62", "Cu 2.57, Cu 2.58, Cu 2.62, Cu 2.62", "Cu 3.96"], "heights_over_the_clean_slab's_highest_atom_but_H_ang": [1.83, 1.83, 3.74], "largest_move_of_a_slab_atom_but_H_ang": 0.16, "bader_charge_e": 0.72, "atoms'_Hirshfeld_moments_muB": [-0.2, -0.2, 0.7], "moment_of_the_cell_muB": 0.3, "work_function_eV": 3.86, "binding_within_the_cluster_lifted_off_and_frozen_eV": 3.94, "binding_of_that_frozen_cluster_to_the_slab_eV": 6.07, "distance_to_its_periodic_image_ang": 7.7, "atoms_from_its_middle_ang": ["Mo -0.01 -1.16 -0.64", "Mo -0.01 1.16 -0.64", "Mo 0.03 0.00 1.27"], "nearest_slab_atoms_ang": ["Cu 1.40 0.00 -2.44", "Cu -1.43 0.00 -2.45", "Cu 1.28 -2.56 -2.45", "Cu 1.28 2.56 -2.45", "Cu -1.30 -2.56 -2.45", "Cu -1.30 2.56 -2.45"]}}, "lone_adatom": {"binding_against_the_free_atom_eV": {"r²SCAN+rVV10": 2.67, "RPBE": 2.18, "PBEsol": 3.16}, "in_r²SCAN+rVV10": {"each_atom's_nearest_in_the_slab_ang": ["Cu 2.60, Cu 2.60, Cu 2.60, Cu 2.60"], "heights_over_the_clean_slab's_highest_atom_but_H_ang": [1.88], "largest_move_of_a_slab_atom_but_H_ang": 0.04, "bader_charge_e": 0.36, "atoms'_Hirshfeld_moments_muB": [4.0], "moment_of_the_cell_muB": 4.5, "work_function_eV": 4.07}}, "free_atom's_unpaired_electrons": {"r²SCAN+rVV10": 6.0, "RPBE": 6.0, "PBEsol": 6.0}, "bulk_metal_cohesive_energy_eV": {"r²SCAN+rVV10": 5.99, "RPBE": 5.65, "PBEsol": 7.12}, "clean_slab_in_r²SCAN+rVV10": {"work_function_eV": 4.6}, "other_runs": "Those of the lone adatom, the clean slab and the other references are in this pair's record of two atoms, and each smaller cluster's in its own.", "run_times": ["search for a cluster's structures on the learned potential PET-MAD-S v1.6.0 (83 atoms): 551 s on 8 vCPUs (AMD EPYC).", "search for a cluster's structures on the learned potential PET-OMat-S v1.0.0 (83 atoms): 359 s on 8 vCPUs (AMD EPYC).", "r²SCAN+rVV10 points of a first look at a cluster (first steps chosen on PET-MAD-S v1.6.0, corrected to them), in the DFT code, 3 runs (83 atoms): 398 to 673 s each on 8 vCPUs (AMD EPYC).", "r²SCAN+rVV10 points of a first look at a cluster (first steps chosen on PET-OMat-S v1.0.0, corrected to them), in the DFT code (83 atoms): 435 s on 8 vCPUs (AMD EPYC).", "r²SCAN+rVV10 points that relax a cluster, with the search for lower states (first steps chosen on PET-MAD-S v1.6.0, corrected to them), in the DFT code, 3 runs (83 atoms): 918 to 1,017 s each on 16 vCPUs (AMD EPYC).", "RPBE points that relax a cluster, with the search for lower states (first steps chosen on PET-MAD-S v1.6.0, corrected to them), in the DFT code, 2 runs (83 atoms): 597 to 1,442 s each on 16 vCPUs (AMD EPYC, Intel Xeon).", "PBEsol points that relax a cluster, with the search for lower states (first steps chosen on PET-MAD-S v1.6.0, corrected to them), in the DFT code, 2 runs (83 atoms): 502 to 586 s each on 16 vCPUs (AMD EPYC).", "r²SCAN+rVV10 single points of a cluster lifted off its slab, with the search for lower states, in the DFT code, 2 runs (3 atoms): 130 to 161 s each on 8 vCPUs (AMD EPYC)."]}